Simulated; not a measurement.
{"material": "R-3c CaCO₃(0001) on P6₃/mmc MoSe₂(0001)", "family": "junctions of semiconductors and insulators", "design": {"substrate": "MoSe2", "film": "CaCO3", "fit": 1}, "method": "One abrupt interface between two stoichiometric slabs in vacuum, at 0 K, with the film strained to the substrate. Indices are on the axes of each space group's standard setting. Each crystal was relaxed beforehand in r²SCAN+rVV10 in VASP. The learned potential PET-MAD ranked its faces and endings, and with D3 chose the arrangement, and but for magnetic metals and some other magnets set the film's thinning and inner displacements and each slab's far face, which DFT holds as they are. r²SCAN+rVV10 in our DFT code (PAW, 480 eV, dipole correction) relaxed up to 6 Å on each side of the interface, and the same atoms of each slab alone, for up to three pairs of endings. The values are those of the pair with the highest work of separation less the cost of its two cuts, which is the potential's less what the bare slabs gain in DFT. Band edges are those of the unstrained bulk crystals in HSE06, plus any spin–orbit shift from r²SCAN in VASP, lined up by the atoms' potentials in each slab's middle, and followed to the interface along any field there.", "check_against_measurements": {"summary": "The valence offsets were compared with published measurements on 103 pairs, whatever face was measured, and the conduction offsets on 40, many of them derived from measured gaps. They were 0.91 and 0.93 eV off (root mean square). Half of the valence offsets were within 0.38 eV, but 19 missed by over 1 eV, and the worst by 3.9 eV. Sorted afterwards, those with a face that is said to be made neutral by a partly filled plane, or with a warning of a field, did no better than predicting no change, and those with a gap of over 6 eV were about 1.2 eV off. The work and the dipole are unchecked. About a fifth of the library was added after this comparison: most of its magnets, ordered alloys and semimetals, every crystal of over 24 atoms, and those with Pr, Nd or a noble gas.", "properties": {"valence offset": {"bar": "missed, with a mean error in a change of 0.92 eV, against a bar of 0.35 and 1.76 for predicting no change", "least_change_taken_as_resolved": "0.95 eV"}, "conduction offset": {"bar": "missed, with a mean error in a change of 0.70 eV, against a bar of 0.35 and 1.42 for predicting no change", "least_change_taken_as_resolved": "0.95 eV"}}}, "known_limit": "Our DFT code often warns that a k-mesh, which is shifted off Γ, lacks the crystal's symmetry. For 107 bulk crystals with that warning, the HSE06 gaps were within 0.1 eV of VASP's. Its effect on the slabs is untested.", "warnings": ["Nothing tests how far the two crystals would react in time, or whether this interface could be grown. Other faces, endings or oxygen contents can give very different values."], "caution": "Some of these results are doubtful; see the notes after them.", "substrate": {"formula": "MoSe2", "space_group": "P6_3/mmc", "lattice_lengths_A": [3.31, 3.31, 13.126], "face": "(0001)", "cells_in_the_ending": 1, "outer_planes_before_relaxing": "Se, Mo at 1.7 Å", "on_the_relaxed_bare_face": "each element's outermost atom lies at a depth of 0.0 Å for Se and 1.7 Å for Mo", "hse06_gap_eV": 1.4, "r2scan_rvv10_gap_without_spin_orbit_coupling_eV": 1.0, "spin_orbit_coupling_included": true, "bare_ionisation_energy_eV": 5.4, "bare_electron_affinity_eV": 4.0}, "film": {"formula": "CaCO3", "space_group": "R-3c", "lattice_lengths_A": [5.006, 5.006, 16.782], "face": "(0001)", "cells_in_the_ending": 2, "outer_planes_before_relaxing": "CO₃, Ca₂ at 1.4 Å, C₂O₆ at 2.8 Å", "on_the_relaxed_bare_face": "each element's outermost atom lies at a depth of 0.0 Å for O, 0.1 Å for C and 1.0 Å for Ca", "note": "The lattice lengths are the unstrained crystal's, and the bare levels the strained film's.", "hse06_gap_eV": 7.13, "r2scan_rvv10_gap_without_spin_orbit_coupling_eV": 5.76, "spin_orbit_coupling_included": false, "bare_ionisation_energy_eV": 7.22, "bare_electron_affinity_eV": 0.09}, "fit": "4 cells of CaCO₃(0001) on 9 of MoSe₂(0001), with [2-1-10] along [11-20], in 85.4 Å² and 248 atoms; the film is strained by −0.8% and −0.8% in the plane and +1.3% along its normal", "values": {"valence_offset_eV": -1.64, "conduction_offset_eV": 4.1, "work_of_separation_J_per_m2": 0.24, "shortest_distance_across_A": 2.97, "interface_dipole_eV": 0.19, "alignment": "straddling (type I), with the lower conduction edge in MoSe₂ and the higher valence edge in MoSe₂"}, "standard_errors": {}, "definitions": {"valence_offset_eV": "The film's valence edge less the substrate's.", "conduction_offset_eV": "The film's conduction edge less the substrate's.", "work_of_separation_J_per_m2": "The energy to part the interface into two relaxed slabs, with the film still strained.", "shortest_distance_across_A": "The shortest distance between an atom of the substrate and one of the film.", "interface_dipole_eV": "How far joining raises the film's levels against the substrate's, from where a common vacuum level puts them."}, "search": ["the learned potential PET-MAD, with D3's dispersion, relaxed 32 placings of 2 pairs of endings, and has a work of separation of 0.28 J/m² for this one", "MoSe₂ ends, before relaxing and in one cell of its face, in Se, Mo at 1.7 Å", "CaCO₃(0001) is made neutral by a partly filled outer plane, and ends, before relaxing and in 2 cells of its face, in CO₃, Ca₂ at 1.4 Å, C₂O₆ at 2.8 Å"], "other_endings": ["in the same DFT with CaCO₃ ending in Ca, C₂O₆ at 1.4 Å, Ca₂ at 2.8 Å, which ranks 0.07 J/m² behind: valence offset −0.84 eV, conduction offset +4.89 eV, dipole −0.33 eV and work of separation 0.30 J/m², with a bare ionisation energy of 5.91 eV for CaCO₃ and O–Se nearest across (its joined cell's furthest atom, of O, moved 1.66 Å; less sure, for a rearranged joined cell and a rearranged bare slab)"], "bonding": "shortest distance across 2.97 Å (C–Se, the film's atom first); contacts within 1.17 times their covalent radii and 0.7 Å of both atoms' shortest: none", "structure": {"cell_A": [[9.93, 0.0, 0.0], [-4.965, 8.6, 0.0], [0.0, 0.0, 60.48]], "symbols": "Se Mo Se Se Mo Se Se Mo Se Se Mo Se Se Mo Se Se Mo Se Se Mo Se Se Mo Se Se Mo Se Se Mo Se Se Mo Se Se Mo Se Se Mo Se Se Mo Se Se Mo Se Se Mo Se Se Mo Se Se Mo Se Se Mo Se Se Mo Se Se Mo Se Se Mo Se Se Mo Se Se Mo Se Se Mo Se Se Mo Se Se Mo Se Se Mo Se Se Mo Se Se Mo Se Se Mo Se Se Mo Se Se Mo Se Se Mo Se Se Mo Se Se Mo Se C O O O Ca Ca C O O O C O O O Ca Ca C O O O C O O O Ca Ca C O O O C O O O Ca Ca C O O O C O O O Ca Ca C O O O C O O O Ca Ca C O O O C O O O Ca Ca O O C O C O O O Ca Ca C O O O C O O O Ca Ca C O O O C O O O Ca Ca C O O O C O O O Ca Ca C O O O C O O O Ca Ca C O O O C O O O Ca Ca C O O O C O O O Ca Ca O O C O", "substrate_atoms": 108, "positions_from_the_learned_potential_A": [[1.66, 0.96, 7.67], [0.0, 1.91, 9.33], [1.66, 0.95, 10.98], [0.0, 1.91, 14.26], [1.66, 0.96, 15.92], [0.0, 1.91, 17.58], [1.66, 0.96, 20.83], [0.0, 1.91, 22.49], [1.66, 0.96, 24.14], [0.03, 1.9, 27.43], [1.68, 0.95, 29.1], [0.02, 1.91, 30.75], [0.0, 3.82, 7.67], [-1.65, 4.78, 9.33], [0.0, 3.82, 10.98], [-1.66, 4.78, 14.26], [0.0, 3.82, 15.92], [-1.66, 4.78, 17.58], [0.0, 3.82, 20.83], [-1.66, 4.78, 22.49], [0.0, 3.82, 24.14], [-1.63, 4.78, 27.43], [0.03, 3.81, 29.08], [-1.63, 4.75, 30.73], [-1.65, 6.69, 7.67], [-3.31, 7.64, 9.33], [-1.65, 6.69, 10.98], [-3.31, 7.64, 14.26], [-1.66, 6.69, 15.92], [-3.31, 7.64, 17.58], [-1.66, 6.69, 20.83], [-3.31, 7.64, 22.49], [-1.66, 6.69, 24.14], [-3.29, 7.64, 27.46], [-1.63, 6.68, 29.1], [-3.28, 7.64, 30.76], [4.97, 0.96, 7.67], [3.31, 1.91, 9.33], [4.97, 0.95, 10.98], [3.31, 1.91, 14.26], [4.96, 0.96, 15.92], [3.31, 1.91, 17.58], [4.96, 0.96, 20.83], [3.31, 1.91, 22.49], [4.96, 0.96, 24.14], [3.32, 1.9, 27.43], [4.98, 0.95, 29.07], [3.34, 1.9, 30.75], [3.31, 3.82, 7.67], [1.66, 4.78, 9.33], [3.31, 3.82, 10.98], [1.66, 4.78, 14.26], [3.31, 3.82, 15.92], [1.66, 4.78, 17.58], [3.31, 3.82, 20.83], [1.66, 4.78, 22.49], [3.31, 3.82, 24.14], [1.68, 4.77, 27.43], [3.33, 3.81, 29.09], [1.68, 4.77, 30.74], [1.66, 6.69, 7.67], [0.0, 7.64, 9.33], [1.66, 6.69, 10.98], [0.0, 7.64, 14.26], [1.66, 6.69, 15.92], [0.0, 7.64, 17.58], [1.66, 6.69, 20.83], [0.0, 7.64, 22.49], [1.66, 6.69, 24.14], [0.02, 7.63, 27.43], [1.69, 6.67, 29.09], [0.03, 7.64, 30.73], [8.28, 0.96, 7.67], [6.62, 1.91, 9.33], [8.28, 0.95, 10.98], [6.62, 1.91, 14.26], [8.27, 0.96, 15.92], [6.62, 1.91, 17.58], [8.27, 0.96, 20.83], [6.62, 1.91, 22.49], [8.27, 0.96, 24.14], [6.64, 1.9, 27.42], [8.3, 0.94, 29.08], [6.64, 1.9, 30.69], [6.62, 3.82, 7.67], [4.97, 4.78, 9.33], [6.62, 3.82, 10.98], [4.96, 4.78, 14.26], [6.62, 3.82, 15.92], [4.96, 4.78, 17.58], [6.62, 3.82, 20.83], [4.96, 4.78, 22.49], [6.62, 3.82, 24.14], [4.98, 4.78, 27.44], [6.64, 3.82, 29.07], [4.99, 4.76, 30.75], [4.97, 6.69, 7.67], [3.31, 7.64, 9.33], [4.97, 6.69, 10.98], [3.31, 7.64, 14.26], [4.96, 6.69, 15.92], [3.31, 7.64, 17.58], [4.96, 6.69, 20.83], [3.31, 7.64, 22.49], [4.96, 6.69, 24.14], [3.34, 7.63, 27.44], [4.99, 6.68, 29.11], [3.32, 7.64, 30.75], [6.73, 5.13, 52.73], [5.74, 5.93, 52.81], [-1.99, 5.58, 52.71], [-0.89, 8.16, 52.56], [-3.03, 7.69, 51.76], [-1.24, 3.74, 51.5], [-0.85, 6.4, 50.03], [0.27, 2.19, 50.53], [-0.17, 5.32, 50.22], [4.75, 7.48, 50.35], [4.04, 6.42, 50.37], [-2.13, 6.36, 50.03], [2.09, 0.96, 50.18], [-0.24, 7.51, 49.87], [9.16, 0.69, 48.86], [6.45, 5.04, 48.7], [-3.37, 7.88, 47.38], [2.88, 7.78, 47.38], [1.04, 0.44, 47.38], [0.87, 6.82, 47.38], [-0.88, 3.58, 47.38], [-2.08, 7.78, 47.38], [-1.44, 4.74, 47.38], [5.84, 6.82, 47.38], [4.08, 6.45, 45.93], [-0.89, 6.45, 45.93], [6.56, 5.01, 44.47], [7.76, 0.82, 44.47], [-0.34, 8.15, 44.47], [-0.15, 1.77, 44.46], [9.04, 0.71, 44.47], [2.8, 0.82, 44.47], [4.63, 8.15, 44.47], [-2.63, 6.07, 44.46], [-0.89, 3.58, 43.1], [-3.37, 7.88, 43.1], [4.08, 6.45, 41.71], [0.4, 6.35, 41.72], [3.52, 7.61, 41.71], [-1.61, 5.38, 41.71], [-0.88, 6.45, 41.71], [5.36, 6.35, 41.72], [-1.44, 7.61, 41.71], [0.87, 1.08, 41.71], [9.04, 0.71, 40.26], [6.56, 5.01, 40.26], [-3.43, 7.93, 38.81], [0.32, 7.8, 38.99], [-2.74, 6.84, 38.86], [-0.29, 4.7, 38.92], [-0.88, 3.57, 38.93], [5.22, 7.88, 38.66], [-0.19, 2.49, 38.9], [2.11, 0.47, 38.91], [-0.8, 6.44, 37.52], [3.92, 6.43, 37.29], [9.09, 0.77, 35.88], [-2.15, 4.99, 36.27], [8.61, 1.92, 36.18], [-1.69, 8.31, 36.45], [6.5, 5.02, 36.2], [0.42, 0.68, 35.58], [5.87, 6.12, 35.96], [3.38, 8.32, 35.9], [-1.15, 3.75, 34.5], [-3.04, 7.75, 34.7], [-2.17, 5.9, 33.61], [-0.83, 7.65, 33.85], [-0.97, 6.38, 33.63], [0.04, 5.61, 33.51], [4.25, 0.83, 52.73], [3.25, 1.63, 52.81], [5.46, 1.28, 52.71], [6.55, 3.86, 52.56], [4.42, 3.39, 51.76], [1.24, 8.04, 51.5], [6.59, 2.1, 50.03], [2.75, 6.49, 50.53], [7.28, 1.02, 50.22], [2.27, 3.18, 50.35], [1.56, 2.12, 50.37], [5.32, 2.06, 50.03], [4.57, 5.26, 50.18], [7.21, 3.21, 49.87], [1.71, 4.99, 48.86], [3.97, 0.74, 48.7], [4.08, 3.58, 47.38], [0.4, 3.48, 47.38], [3.52, 4.74, 47.38], [8.32, 2.52, 47.38], [1.6, 7.88, 47.38], [5.36, 3.48, 47.38], [6.0, 0.44, 47.38], [3.35, 2.52, 47.38], [1.59, 2.15, 45.93], [6.56, 2.15, 45.93], [4.08, 0.71, 44.47], [0.31, 5.12, 44.47], [7.11, 3.85, 44.47], [2.33, 6.07, 44.46], [1.6, 5.01, 44.47], [5.28, 5.12, 44.47], [2.15, 3.85, 44.47], [4.81, 1.77, 44.46], [1.6, 7.88, 43.1], [4.08, 3.58, 43.1], [1.6, 2.15, 41.71], [7.85, 2.05, 41.72], [1.04, 3.31, 41.71], [5.84, 1.08, 41.71], [6.56, 2.15, 41.71], [2.88, 2.05, 41.72], [6.0, 3.31, 41.71], [3.35, 5.38, 41.71], [1.59, 5.01, 40.26], [4.08, 0.71, 40.26], [4.03, 3.63, 38.78], [7.77, 3.51, 38.98], [4.7, 2.53, 38.85], [7.15, 0.4, 38.94], [1.6, 7.86, 38.94], [2.75, 3.6, 38.64], [2.28, 6.78, 38.89], [4.63, 4.76, 38.86], [6.64, 2.12, 37.53], [1.45, 2.14, 37.29], [1.64, 5.05, 35.81], [5.28, 0.65, 36.32], [1.15, 6.2, 36.12], [5.82, 3.95, 36.35], [4.0, 0.74, 36.23], [2.91, 4.99, 35.53], [3.42, 1.85, 35.94], [0.92, 3.99, 35.82], [1.36, 8.09, 34.55], [4.41, 3.45, 34.62], [5.38, 1.54, 33.65], [6.61, 3.39, 33.7], [6.54, 2.1, 33.63], [7.6, 1.38, 33.63]], "relaxed_positions_A": [[1.66, 0.96, 7.67], [0.0, 1.91, 9.33], [1.66, 0.95, 10.98], [0.0, 1.91, 14.26], [1.66, 0.96, 15.92], [0.0, 1.91, 17.58], [1.66, 0.96, 20.83], [0.0, 1.91, 22.49], [1.66, 0.96, 24.14], [0.03, 1.9, 27.4], [1.68, 0.95, 29.07], [0.02, 1.9, 30.72], [0.0, 3.82, 7.67], [-1.65, 4.78, 9.33], [0.0, 3.82, 10.98], [-1.66, 4.78, 14.26], [0.0, 3.82, 15.92], [-1.66, 4.78, 17.58], [0.0, 3.82, 20.83], [-1.66, 4.78, 22.49], [0.0, 3.82, 24.14], [-1.62, 4.77, 27.4], [0.03, 3.81, 29.06], [-1.63, 4.75, 30.71], [-1.65, 6.69, 7.67], [-3.31, 7.64, 9.33], [-1.65, 6.69, 10.98], [-3.31, 7.64, 14.26], [-1.66, 6.69, 15.92], [-3.31, 7.64, 17.58], [-1.66, 6.69, 20.83], [-3.31, 7.64, 22.49], [-1.66, 6.69, 24.14], [-3.28, 7.63, 27.42], [-1.62, 6.67, 29.07], [-3.28, 7.64, 30.73], [4.97, 0.96, 7.67], [3.31, 1.91, 9.33], [4.97, 0.95, 10.98], [3.31, 1.91, 14.26], [4.96, 0.96, 15.92], [3.31, 1.91, 17.58], [4.96, 0.96, 20.83], [3.31, 1.91, 22.49], [4.96, 0.96, 24.14], [3.33, 1.9, 27.4], [4.99, 0.94, 29.04], [3.34, 1.9, 30.72], [3.31, 3.82, 7.67], [1.66, 4.78, 9.33], [3.31, 3.82, 10.98], [1.66, 4.78, 14.26], [3.31, 3.82, 15.92], [1.66, 4.78, 17.58], [3.31, 3.82, 20.83], [1.66, 4.78, 22.49], [3.31, 3.82, 24.14], [1.68, 4.77, 27.4], [3.34, 3.81, 29.05], [1.69, 4.76, 30.71], [1.66, 6.69, 7.67], [0.0, 7.64, 9.33], [1.66, 6.69, 10.98], [0.0, 7.64, 14.26], [1.66, 6.69, 15.92], [0.0, 7.64, 17.58], [1.66, 6.69, 20.83], [0.0, 7.64, 22.49], [1.66, 6.69, 24.14], [0.02, 7.62, 27.4], [1.68, 6.68, 29.06], [0.04, 7.64, 30.71], [8.28, 0.96, 7.67], [6.62, 1.91, 9.33], [8.28, 0.95, 10.98], [6.62, 1.91, 14.26], [8.27, 0.96, 15.92], [6.62, 1.91, 17.58], [8.27, 0.96, 20.83], [6.62, 1.91, 22.49], [8.27, 0.96, 24.14], [6.65, 1.9, 27.39], [8.3, 0.94, 29.05], [6.64, 1.9, 30.67], [6.62, 3.82, 7.67], [4.97, 4.78, 9.33], [6.62, 3.82, 10.98], [4.96, 4.78, 14.26], [6.62, 3.82, 15.92], [4.96, 4.78, 17.58], [6.62, 3.82, 20.83], [4.96, 4.78, 22.49], [6.62, 3.82, 24.14], [4.99, 4.78, 27.4], [6.65, 3.82, 29.04], [4.99, 4.76, 30.72], [4.97, 6.69, 7.67], [3.31, 7.64, 9.33], [4.97, 6.69, 10.98], [3.31, 7.64, 14.26], [4.96, 6.69, 15.92], [3.31, 7.64, 17.58], [4.96, 6.69, 20.83], [3.31, 7.64, 22.49], [4.96, 6.69, 24.14], [3.34, 7.63, 27.41], [4.99, 6.68, 29.07], [3.33, 7.64, 30.72], [6.72, 5.13, 52.7], [5.73, 5.93, 52.78], [-2.0, 5.58, 52.69], [-0.9, 8.16, 52.53], [-3.03, 7.69, 51.73], [-1.25, 3.74, 51.47], [-0.86, 6.4, 50.0], [0.26, 2.19, 50.51], [-0.18, 5.33, 50.19], [4.75, 7.48, 50.33], [4.03, 6.42, 50.34], [-2.14, 6.36, 50.0], [2.08, 0.96, 50.16], [-0.25, 7.51, 49.84], [9.15, 0.7, 48.84], [6.44, 5.05, 48.68], [-3.38, 7.88, 47.36], [2.87, 7.78, 47.36], [1.03, 0.44, 47.36], [0.86, 6.82, 47.35], [-0.89, 3.58, 47.36], [-2.09, 7.78, 47.36], [-1.45, 4.74, 47.36], [5.83, 6.82, 47.35], [4.07, 6.45, 45.9], [-0.9, 6.45, 45.9], [6.55, 5.01, 44.45], [7.75, 0.82, 44.45], [-0.34, 8.15, 44.44], [-0.16, 1.77, 44.44], [9.04, 0.71, 44.45], [2.79, 0.82, 44.45], [4.62, 8.15, 44.44], [-2.64, 6.07, 44.44], [-0.9, 3.58, 43.07], [-3.38, 7.88, 43.07], [4.07, 6.45, 41.69], [0.39, 6.35, 41.69], [3.51, 7.61, 41.69], [-1.62, 5.38, 41.69], [-0.89, 6.45, 41.69], [5.35, 6.35, 41.69], [-1.45, 7.61, 41.69], [0.86, 1.08, 41.69], [9.03, 0.72, 40.23], [6.55, 5.02, 40.23], [-3.43, 7.94, 38.78], [0.31, 7.78, 39.0], [-2.75, 6.84, 38.84], [-0.31, 4.71, 38.92], [-0.88, 3.56, 38.93], [5.22, 7.9, 38.62], [-0.18, 2.49, 38.9], [2.12, 0.48, 38.88], [-0.81, 6.44, 37.52], [3.92, 6.44, 37.28], [9.07, 0.77, 35.87], [-2.16, 4.97, 36.29], [8.61, 1.93, 36.19], [-1.7, 8.29, 36.41], [6.49, 5.01, 36.2], [0.4, 0.68, 35.57], [5.88, 6.12, 35.95], [3.36, 8.33, 35.9], [-1.15, 3.78, 34.52], [-3.07, 7.75, 34.67], [-2.12, 5.87, 33.64], [-0.85, 7.68, 33.81], [-0.94, 6.4, 33.63], [0.1, 5.67, 33.52], [4.24, 0.83, 52.7], [3.24, 1.63, 52.78], [5.45, 1.28, 52.69], [6.54, 3.86, 52.53], [4.41, 3.39, 51.73], [1.23, 8.04, 51.47], [6.59, 2.1, 50.0], [2.74, 6.49, 50.51], [7.27, 1.03, 50.19], [2.26, 3.18, 50.33], [1.55, 2.12, 50.34], [5.31, 2.06, 50.0], [4.57, 5.26, 50.16], [7.2, 3.21, 49.84], [1.7, 5.0, 48.84], [3.96, 0.75, 48.68], [4.07, 3.58, 47.36], [0.39, 3.48, 47.36], [3.51, 4.74, 47.36], [8.31, 2.52, 47.35], [1.59, 7.88, 47.36], [5.35, 3.48, 47.36], [5.99, 0.44, 47.36], [3.35, 2.52, 47.35], [1.59, 2.15, 45.9], [6.55, 2.15, 45.9], [4.07, 0.71, 44.45], [0.31, 5.12, 44.45], [7.1, 3.85, 44.44], [2.32, 6.07, 44.44], [1.59, 5.01, 44.45], [5.27, 5.12, 44.45], [2.14, 3.85, 44.44], [4.8, 1.77, 44.44], [1.59, 7.88, 43.07], [4.07, 3.58, 43.07], [1.59, 2.15, 41.69], [7.84, 2.05, 41.69], [1.03, 3.31, 41.69], [5.83, 1.08, 41.69], [6.55, 2.15, 41.69], [2.87, 2.05, 41.69], [5.99, 3.31, 41.69], [3.35, 5.38, 41.69], [1.59, 5.02, 40.23], [4.07, 0.72, 40.23], [4.02, 3.64, 38.76], [7.77, 3.49, 38.98], [4.68, 2.53, 38.83], [7.13, 0.41, 38.94], [1.59, 7.86, 38.94], [2.74, 3.62, 38.6], [2.3, 6.79, 38.89], [4.63, 4.77, 38.84], [6.63, 2.12, 37.53], [1.44, 2.14, 37.28], [1.63, 5.06, 35.82], [5.27, 0.64, 36.32], [1.14, 6.21, 36.14], [5.8, 3.94, 36.34], [3.99, 0.73, 36.22], [2.89, 4.99, 35.53], [3.41, 1.84, 35.94], [0.9, 4.0, 35.83], [1.35, 8.08, 34.55], [4.4, 3.44, 34.63], [5.39, 1.54, 33.65], [6.61, 3.39, 33.71], [6.55, 2.1, 33.63], [7.61, 1.39, 33.61]], "largest_force_eV_per_A": 0.021}, "notes_on_the_results": {"warnings": ["CaCO₃'s bare levels, and so the dipole, are those of its partly filled plane, and may be far from a real surface's. So may the line-up, where the crystals hardly bond."]}, "run_times": ["structure search with the learned potential PET-MAD and D3 (248 atoms): 1,132 s on 16 vCPUs (AMD EPYC).", "r²SCAN+rVV10 potentials and edges of a bulk crystal in our DFT code, 2 runs (6 to 10 atoms): 5 to 12 s each on 16 vCPUs (AMD EPYC, Intel Xeon).", "HSE06 band edges of a bulk crystal in our DFT code, 2 runs (6 to 10 atoms): 6 to 9 s each on 16 vCPUs (AMD EPYC).", "r²SCAN+rVV10 relaxation of a slab in our DFT code, 5 runs (108 to 248 atoms): 82 to 3,014 s each on 16 vCPUs (AMD EPYC, Intel Xeon).", "r²SCAN+rVV10 single point of a slab in our DFT code, 2 runs (248 atoms): 598 to 663 s each on 60 vCPUs (Intel Xeon).", "r²SCAN+rVV10 single point of a slab in our DFT code, 3 runs (108 to 140 atoms): 91 to 198 s each on 16 vCPUs (AMD EPYC)."]}